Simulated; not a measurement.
{"material": "Cmcm InBr(010) on P4₂/mnm GeO₂(100)", "family": "junctions of semiconductors and insulators", "design": {"substrate": "GeO2", "film": "InBr", "fit": 1}, "method": "One abrupt interface between two stoichiometric slabs in vacuum, at 0 K, with the film strained to the substrate. Indices are on the axes of each space group's standard setting. Each crystal was relaxed beforehand in r²SCAN+rVV10 in VASP. The learned potential PET-MAD ranked its faces and endings, and with D3 chose the arrangement, and but for magnetic metals and some other magnets set the film's thinning and inner displacements and each slab's far face, which DFT holds as they are. r²SCAN+rVV10 in our DFT code (PAW, 480 eV, dipole correction) relaxed up to 6 Å on each side of the interface, and the same atoms of each slab alone, for up to three pairs of endings. The values are those of the pair with the highest work of separation less the cost of its two cuts, which is the potential's less what the bare slabs gain in DFT. Band edges are those of the unstrained bulk crystals in HSE06, plus any spin–orbit shift from r²SCAN in VASP, lined up by the atoms' potentials in each slab's middle, and followed to the interface along any field there.", "check_against_measurements": {"summary": "The valence offsets were compared with published measurements on 103 pairs, whatever face was measured, and the conduction offsets on 40, many of them derived from measured gaps. They were 0.91 and 0.93 eV off (root mean square). Half of the valence offsets were within 0.38 eV, but 19 missed by over 1 eV, and the worst by 3.9 eV. Sorted afterwards, those with a face that is said to be made neutral by a partly filled plane, or with a warning of a field, did no better than predicting no change, and those with a gap of over 6 eV were about 1.2 eV off. The work and the dipole are unchecked. About a fifth of the library was added after this comparison: most of its magnets, ordered alloys and semimetals, every crystal of over 24 atoms, and those with Pr, Nd or a noble gas.", "properties": {"valence offset": {"bar": "missed, with a mean error in a change of 0.92 eV, against a bar of 0.35 and 1.76 for predicting no change", "least_change_taken_as_resolved": "0.95 eV"}, "conduction offset": {"bar": "missed, with a mean error in a change of 0.70 eV, against a bar of 0.35 and 1.42 for predicting no change", "least_change_taken_as_resolved": "0.95 eV"}}}, "known_limit": "Our DFT code often warns that a k-mesh, which is shifted off Γ, lacks the crystal's symmetry. For 107 bulk crystals with that warning, the HSE06 gaps were within 0.1 eV of VASP's. Its effect on the slabs is untested.", "warnings": ["Nothing tests how far the two crystals would react in time, or whether this interface could be grown. Other faces, endings or oxygen contents can give very different values."], "caution": "Some of these results are doubtful; see the notes after them.", "substrate": {"formula": "GeO2", "space_group": "P4_2/mnm", "lattice_lengths_A": [4.4, 4.4, 2.875], "face": "(100)", "cells_in_the_ending": 1, "outer_planes_before_relaxing": "O, Ge at 0.9 Å, O at 1.7 Å, O at 2.2 Å", "on_the_relaxed_bare_face": "each element's outermost atom lies at a depth of 0.0 Å for O and 1.0 Å for Ge", "hse06_gap_eV": 3.75, "r2scan_rvv10_gap_without_spin_orbit_coupling_eV": 2.51, "spin_orbit_coupling_included": true, "bare_ionisation_energy_eV": 9.57, "bare_electron_affinity_eV": 5.82}, "film": {"formula": "InBr", "space_group": "Cmcm", "lattice_lengths_A": [4.499, 12.216, 4.54], "face": "(010)", "cells_in_the_ending": 1, "outer_planes_before_relaxing": "In, Br at 0.6 Å, Br at 3.0 Å", "on_the_relaxed_bare_face": "each element's outermost atom lies at a depth of 0.0 Å for In and 0.8 Å for Br", "note": "The lattice lengths are the unstrained crystal's, and the bare levels the strained film's.", "hse06_gap_eV": 1.31, "r2scan_rvv10_gap_without_spin_orbit_coupling_eV": 1.1, "spin_orbit_coupling_included": true, "bare_ionisation_energy_eV": 4.42, "bare_electron_affinity_eV": 3.12}, "fit": "2 cells of InBr(010) on 3 of GeO₂(100), with [001] along [010], in 37.9 Å² and 104 atoms; the film is strained by −3.1% and −4.1% in the plane and +3.5% along its normal", "values": {"valence_offset_eV": 3.77, "conduction_offset_eV": 1.33, "work_of_separation_J_per_m2": 0.35, "shortest_distance_across_A": 3.04, "interface_dipole_eV": -1.38, "alignment": "a broken gap (type III), with the lower conduction edge in GeO₂ and the higher valence edge in InBr"}, "standard_errors": {"valence_offset_eV": 0.2, "conduction_offset_eV": 0.2, "interface_dipole_eV": 0.2}, "definitions": {"valence_offset_eV": "The film's valence edge less the substrate's.", "conduction_offset_eV": "The film's conduction edge less the substrate's.", "work_of_separation_J_per_m2": "The energy to part the interface into two relaxed slabs, with the film still strained.", "shortest_distance_across_A": "The shortest distance between an atom of the substrate and one of the film.", "interface_dipole_eV": "How far joining raises the film's levels against the substrate's, from where a common vacuum level puts them.", "standard_errors": "Rough allowances for tied endings, a field in a slab, charge in r²SCAN's bands or a semimetal's gap on the k-mesh. They aren't statistical, and leave out the method's own error."}, "search": ["the learned potential PET-MAD, with D3's dispersion, relaxed 32 placings, and has a work of separation of 0.46 J/m² for this one", "GeO₂ ends, before relaxing and in one cell of its face, in O, Ge at 0.9 Å, O at 1.7 Å, O at 2.2 Å", "InBr ends, before relaxing and in one cell of its face, in In, Br at 0.6 Å, Br at 3.0 Å"], "other_endings": [], "bonding": "shortest distance across 3.04 Å (In–O, the film's atom first); contacts within 1.17 times their covalent radii and 0.7 Å of both atoms' shortest: none", "structure": {"cell_A": [[0.0, 4.4, 0.0], [-8.626, 0.0, 0.0], [0.0, 0.0, 56.0]], "symbols": "O Ge O O Ge O O Ge O O Ge O O Ge O O Ge O O Ge O O Ge O O Ge O O Ge O O Ge O O Ge O O Ge O O Ge O O Ge O O Ge O O Ge O O Ge O O Ge O O Ge O O Ge O O Ge O O Ge O O Ge O In Br Br In In Br Br In In Br Br In In Br Br In In Br Br In In Br Br In In Br Br In In Br Br In", "substrate_atoms": 72, "positions_from_the_learned_potential_A": [[-5.75, 1.6, 6.61], [-4.31, 2.12, 7.58], [-5.75, 3.2, 8.35], [-4.31, 0.92, 8.96], [-5.75, 0.0, 9.78], [-4.31, 3.54, 10.62], [-5.75, 1.34, 11.13], [-4.31, 2.2, 11.98], [-5.75, 3.06, 12.84], [-4.31, 0.86, 13.32], [-5.75, 0.0, 14.18], [-4.31, 3.54, 15.04], [-5.75, 1.34, 15.52], [-4.31, 2.2, 16.38], [-5.75, 3.06, 17.24], [-4.31, 0.86, 17.72], [-5.75, 0.0, 18.58], [-4.31, 3.56, 19.46], [-5.75, 1.34, 19.97], [-4.31, 2.21, 20.77], [-5.75, 3.12, 21.64], [-4.31, 1.02, 22.24], [-5.75, 4.35, 22.97], [-4.31, 3.84, 23.99], [-2.88, 1.6, 6.61], [-1.44, 2.12, 7.58], [-2.88, 3.2, 8.35], [-1.44, 0.92, 8.96], [-2.88, 0.0, 9.78], [-1.44, 3.54, 10.62], [-2.88, 1.34, 11.13], [-1.44, 2.2, 11.98], [-2.88, 3.06, 12.84], [-1.44, 0.86, 13.32], [-2.88, 0.0, 14.18], [-1.44, 3.54, 15.04], [-2.88, 1.34, 15.52], [-1.44, 2.2, 16.38], [-2.88, 3.06, 17.24], [-1.44, 0.86, 17.72], [-2.88, 0.0, 18.58], [-1.44, 3.56, 19.46], [-2.87, 1.34, 19.97], [-1.44, 2.21, 20.77], [-2.87, 3.12, 21.63], [-1.44, 1.02, 22.23], [-2.87, 4.34, 22.97], [-1.43, 3.83, 23.99], [-0.0, 1.6, 6.61], [-7.19, 2.12, 7.58], [-8.63, 3.2, 8.35], [-7.19, 0.92, 8.96], [-8.63, 0.0, 9.78], [-7.19, 3.54, 10.62], [-0.0, 1.34, 11.13], [-7.19, 2.2, 11.98], [0.0, 3.06, 12.84], [-7.19, 0.86, 13.32], [0.0, 0.0, 14.18], [-7.19, 3.54, 15.04], [0.0, 1.34, 15.52], [-7.19, 2.2, 16.38], [0.0, 3.06, 17.24], [-7.19, 0.86, 17.72], [0.0, 0.0, 18.58], [-7.19, 3.56, 19.46], [-8.62, 1.34, 19.97], [-7.19, 2.21, 20.77], [-8.62, 3.12, 21.63], [-7.19, 1.02, 22.24], [-0.0, 4.34, 22.97], [-7.19, 3.84, 23.99], [-7.92, 4.12, 49.39], [-5.77, 1.93, 48.64], [-3.61, 4.13, 46.34], [-5.76, 1.93, 45.6], [-5.76, 4.12, 43.02], [-3.61, 1.93, 42.31], [-5.77, 4.12, 39.97], [-3.61, 1.92, 39.26], [-7.92, 4.12, 36.7], [-5.76, 1.93, 35.99], [-3.61, 4.12, 33.65], [-5.76, 1.92, 32.94], [-5.73, 4.12, 30.35], [-3.6, 1.97, 29.84], [-5.76, 4.2, 27.45], [-3.56, 2.26, 26.36], [-3.61, 4.12, 49.39], [-1.45, 1.93, 48.64], [-7.92, 4.13, 46.34], [-1.45, 1.93, 45.6], [-1.45, 4.12, 43.02], [-7.92, 1.93, 42.31], [-1.45, 4.12, 39.97], [-7.92, 1.92, 39.26], [-3.61, 4.12, 36.7], [-1.45, 1.93, 35.99], [-7.92, 4.12, 33.65], [-1.45, 1.92, 32.94], [-1.42, 4.11, 30.4], [-7.91, 1.97, 29.85], [-1.44, 4.22, 27.55], [-7.94, 2.27, 26.34]], "relaxed_positions_A": [[-5.75, 1.6, 6.61], [-4.31, 2.12, 7.58], [-5.75, 3.2, 8.35], [-4.31, 0.92, 8.96], [-5.75, 0.0, 9.78], [-4.31, 3.54, 10.62], [-5.75, 1.34, 11.13], [-4.31, 2.2, 11.98], [-5.75, 3.06, 12.84], [-4.31, 0.86, 13.32], [-5.75, 0.0, 14.18], [-4.31, 3.54, 15.04], [-5.75, 1.34, 15.52], [-4.31, 2.2, 16.38], [-5.75, 3.06, 17.24], [-4.31, 0.86, 17.72], [-5.75, 0.0, 18.58], [-4.31, 3.54, 19.43], [-5.75, 1.34, 19.94], [-4.31, 2.2, 20.78], [-5.75, 3.12, 21.6], [-4.31, 1.0, 22.22], [-5.75, 4.33, 22.98], [-4.31, 3.79, 23.95], [-2.88, 1.6, 6.61], [-1.44, 2.12, 7.58], [-2.88, 3.2, 8.35], [-1.44, 0.92, 8.96], [-2.88, 0.0, 9.78], [-1.44, 3.54, 10.62], [-2.88, 1.34, 11.13], [-1.44, 2.2, 11.98], [-2.88, 3.06, 12.84], [-1.44, 0.86, 13.32], [-2.88, 0.0, 14.18], [-1.44, 3.54, 15.04], [-2.88, 1.34, 15.52], [-1.44, 2.2, 16.38], [-2.88, 3.06, 17.24], [-1.44, 0.86, 17.72], [-2.88, 0.0, 18.58], [-1.44, 3.54, 19.43], [-2.87, 1.34, 19.95], [-1.44, 2.2, 20.78], [-2.87, 3.12, 21.6], [-1.44, 1.01, 22.22], [-2.87, 4.33, 22.98], [-1.44, 3.78, 23.95], [-0.0, 1.6, 6.61], [-7.19, 2.12, 7.58], [-8.63, 3.2, 8.35], [-7.19, 0.92, 8.96], [-8.63, 0.0, 9.78], [-7.19, 3.54, 10.62], [-0.0, 1.34, 11.13], [-7.19, 2.2, 11.98], [0.0, 3.06, 12.84], [-7.19, 0.86, 13.32], [0.0, 0.0, 14.18], [-7.19, 3.54, 15.04], [0.0, 1.34, 15.52], [-7.19, 2.2, 16.38], [0.0, 3.06, 17.24], [-7.19, 0.86, 17.72], [0.0, 0.0, 18.58], [-7.19, 3.54, 19.43], [-8.63, 1.34, 19.95], [-7.19, 2.2, 20.78], [-8.63, 3.12, 21.6], [-7.19, 1.0, 22.22], [-0.0, 4.33, 22.98], [-7.19, 3.79, 23.95], [-7.91, 4.16, 49.22], [-5.75, 1.97, 48.46], [-3.59, 4.17, 46.17], [-5.75, 1.96, 45.43], [-5.75, 4.16, 42.85], [-3.59, 1.96, 42.14], [-5.75, 4.16, 39.8], [-3.59, 1.96, 39.08], [-7.91, 4.16, 36.53], [-5.75, 1.96, 35.82], [-3.59, 4.16, 33.48], [-5.75, 1.96, 32.76], [-5.75, 4.16, 30.2], [-3.59, 1.94, 29.47], [-5.75, 4.12, 27.19], [-3.56, 2.09, 26.37], [-3.59, 4.16, 49.22], [-1.44, 1.97, 48.46], [-7.91, 4.17, 46.17], [-1.43, 1.96, 45.43], [-1.44, 4.16, 42.85], [-7.91, 1.96, 42.14], [-1.44, 4.16, 39.8], [-7.91, 1.96, 39.08], [-3.59, 4.16, 36.53], [-1.44, 1.96, 35.82], [-7.91, 4.16, 33.48], [-1.44, 1.96, 32.76], [-1.44, 4.16, 30.24], [-7.9, 1.94, 29.47], [-1.44, 4.13, 27.3], [-7.94, 2.09, 26.37]], "largest_force_eV_per_A": 0.058}, "notes_on_the_results": {"warnings": ["The slab of GeO₂ carries a field, by which its levels are put 0.15 eV lower at the interface than in its middle. The values are less sure for that.", "In r²SCAN's narrower gaps the two crystals' bands overlap, so charge that passes between them may make the offsets too small."]}, "run_times": ["structure search with the learned potential PET-MAD and D3 (104 atoms): 311 s on 16 vCPUs (AMD EPYC).", "r²SCAN+rVV10 potentials and edges of a bulk crystal in our DFT code, 2 runs (4 to 6 atoms): 4 to 7 s each on 16 vCPUs (AMD EPYC).", "HSE06 band edges of a bulk crystal in our DFT code, 2 runs (4 to 6 atoms): 5 to 8 s each on 16 vCPUs (AMD EPYC).", "r²SCAN+rVV10 relaxation of a slab in our DFT code, 3 runs (32 to 104 atoms): 46 to 203 s each on 16 vCPUs (AMD EPYC, Intel Xeon).", "r²SCAN+rVV10 single point of a slab in our DFT code, 3 runs (32 to 104 atoms): 25 to 117 s each on 16 vCPUs (AMD EPYC)."]}